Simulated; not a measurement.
{"material": "Ag", "structure_type": "fcc", "space_group": "Fm-3m (225)", "method": "Plane-wave PAW DFT, on a perfect, fully ordered crystal. r²SCAN, PBEsol and RPBE each relaxed it at 0 K within its space group, and searched its primitive cell for a lower electronic or magnetic state. Each keeps its own lattice. The main method is r²SCAN, whose lattice and moments any further method takes, with no such search. Spin–orbit coupling is left out unless it's named. The values are thermal means at 295 K over the interpolated bands' Fermi surface, of both spins. ρλ is the resistivity times the mean free path if every state has the same path, and at equal specularity and reflection a lower one usually means that walls and grain boundaries cost less. Its mean is that of the mean conductivity. The ballistic conductance is per area of the named plane. Sheets are counted in the double-zone scheme where the space group sticks bands together. These values have no lab check of their own.", "conventional_cell_by_method": {"r²SCAN": {"a_A": 4.105}, "PBEsol": {"a_A": 4.0536}, "RPBE": {"a_A": 4.2114}}, "primitive_cell_in_r²SCAN": {"vectors_A": [[0.0, 2.0525, 2.0525], [2.0525, 0.0, 2.0525], [2.0525, 2.0525, 0.0]], "fractional_sites": [["Ag", 0.0, 0.0, 0.0]]}, "by_method": {"r²SCAN": {"rho_lambda_1e-16_ohm_m2": 8.51, "ballistic_conductance_1e15_S_m2": {"(001)": 0.856, "(110)": 0.907, "(111)": 0.865, "mean over all planes": 0.881}, "area_of_both_spins_per_A2": 35.9, "mean_speed_1e5_m_s": 15.1, "states_per_eV_and_atom": 0.258}, "PBEsol": {"rho_lambda_1e-16_ohm_m2": 8.36, "ballistic_conductance_1e15_S_m2": {"(001)": 0.868, "(110)": 0.923, "(111)": 0.879, "mean over all planes": 0.897}, "area_of_both_spins_per_A2": 36.6, "mean_speed_1e5_m_s": 14.4, "states_per_eV_and_atom": 0.263}, "RPBE": {"rho_lambda_1e-16_ohm_m2": 8.91, "ballistic_conductance_1e15_S_m2": {"(001)": 0.821, "(110)": 0.866, "(111)": 0.826, "mean over all planes": 0.842}, "area_of_both_spins_per_A2": 34.3, "mean_speed_1e5_m_s": 14.2, "states_per_eV_and_atom": 0.285}, "r²SCAN with spin–orbit coupling": {"rho_lambda_1e-16_ohm_m2": 8.51, "ballistic_conductance_1e15_S_m2": {"(001)": 0.856, "(110)": 0.907, "(111)": 0.865, "mean over all planes": 0.881}, "area_of_both_spins_per_A2": 35.9, "mean_speed_1e5_m_s": 15.1, "states_per_eV_and_atom": 0.259}, "LAK": {"rho_lambda_1e-16_ohm_m2": 8.51, "ballistic_conductance_1e15_S_m2": {"(001)": 0.855, "(110)": 0.907, "(111)": 0.868, "mean over all planes": 0.881}, "area_of_both_spins_per_A2": 35.9, "mean_speed_1e5_m_s": 15.3, "states_per_eV_and_atom": 0.256}, "TASK": {"rho_lambda_1e-16_ohm_m2": 8.49, "ballistic_conductance_1e15_S_m2": {"(001)": 0.859, "(110)": 0.909, "(111)": 0.868, "mean over all planes": 0.883}, "area_of_both_spins_per_A2": 36.0, "mean_speed_1e5_m_s": 16.2, "states_per_eV_and_atom": 0.242}, "HSE06": {"rho_lambda_1e-16_ohm_m2": 8.54, "ballistic_conductance_1e15_S_m2": {"(001)": 0.849, "(110)": 0.905, "(111)": 0.866, "mean over all planes": 0.878}, "area_of_both_spins_per_A2": 35.8, "mean_speed_1e5_m_s": 16.8, "states_per_eV_and_atom": 0.233}}, "mean_rho_lambda": {"range_across_methods_as_percent_of_their_mean": 6.4, "over_copper's_in_the_same_functional": {"r²SCAN": 1.29, "PBEsol": 1.28, "RPBE": 1.29, "r²SCAN with spin–orbit coupling": 1.29, "LAK": 1.29, "TASK": 1.29, "HSE06": 1.3}}, "sheets_in_r²SCAN_at_0_K_with_at_least_1_percent_of_the_area": [{"copies": 1, "form": "open", "percent_of_the_area": 100.0, "mean_speed_1e5_m_s": 15.1}], "percent_of_the_projected_states_within_0.1_eV_of_the_Fermi_level_in_r²SCAN": {"Ag s": 53, "Ag p": 30, "Ag d": 17}, "run_times": ["r²SCAN relaxation of the crystal, with a search for lower electronic states, in the DFT code (1 atoms): 15 s on 16 vCPUs (AMD EPYC).", "PBEsol relaxation of the crystal, with a search for lower electronic states, in the DFT code (1 atoms): 13 s on 32 vCPUs (AMD EPYC).", "RPBE relaxation of the crystal, with a search for lower electronic states, in the DFT code (1 atoms): 10 s on 32 vCPUs (AMD EPYC).", "r²SCAN Fermi surface, in the DFT code (1 atoms): 5 s on 16 vCPUs (AMD EPYC).", "PBEsol Fermi surface, in the DFT code (1 atoms): 4 s on 16 vCPUs (AMD EPYC).", "RPBE Fermi surface, in the DFT code (1 atoms): 4 s on 16 vCPUs (AMD EPYC).", "r²SCAN with spin–orbit coupling Fermi surface, in the DFT code (1 atoms): 6 s on 16 vCPUs (AMD EPYC).", "LAK Fermi surface, in the DFT code (1 atoms): 6 s on 16 vCPUs (AMD EPYC).", "TASK Fermi surface, in the DFT code (1 atoms): 4 s on 16 vCPUs (AMD EPYC).", "HSE06 Fermi surface, in the DFT code (1 atoms): 6 s on 16 vCPUs (AMD EPYC)."]}